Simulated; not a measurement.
{"property": "local vibrational modes of a defect", "host": "β-Si₃N₄", "formula": "Si3N4", "defect": "C on a site of Si paired with Ge on a site of Si", "symbol": "C_Si–Ge_Si", "charge": "-2", "space_group_of_the_host": "P6_3/m", "series": ["Local modes of C on a site of Si paired with another defect, in β-Si₃N₄", "Local modes of C_Si–Ge_Si in β-Si₃N₄, by charge", "Local modes of C_Si–Ge_Si(-2) across hosts"], "method": "Every value is calculated by DFT, and not measured, in the plane-wave PAW program VASP 6.6.1, and is in the meta-GGA r²SCAN unless it's under another method's name. The cell has 84 sites, on the lattice of r²SCAN in our DFT code, with one mean-value k-point, a cutoff of 500 eV and the PAW files C_GW_new, Ge_d, N_GW_new and Si. Its charge has a uniform background, and its forces no correction for that. Each run began with a rough one in PBEsol, from neutral atoms, whose mismatch in charge can set off a BRMIX warning there. The form and spin that it starts from were the lowest at this charge in HSE06, in a search of many sites, shapes and spins in our DFT code, on an earlier build, in which this charge is stable for some Fermi levels. That leaves out states whose carrier spreads into the host's bands. Such a search misses a lower form in about 4% of cases. r²SCAN relaxed that start, and moved the light atom (C#1) by ±0.02 Å along three axes. The other force constants began as the perfect supercell's in r²SCAN, with guessed springs for new bonds. Those that a local mode needs were then calculated, by further moves along it, until at least 95% of it lay along calculated moves. That analysis is by our own code. To compare methods, the screened hybrid HSE06 and the GGAs PBEsol and RPBE were each set to relax the defect in that cell, and to move it there along the highest of those modes, up to three (only the highest of a degenerate set), allowing for a small change in their shape. All keep that one lattice. Each method's own would change its values. There is no dispersion term, spin–orbit coupling, temperature or zero-point expansion of the lattice.", "lab_check": "For modes of heavier atoms, r²SCAN passed a check against 45 measured lines in semiconductors, with none in an oxide. It found no mode for one. Its harmonic values of the rest were 2.0% off on average and 9% at worst, and its changes between defects in one host were 8% off, with the right sign in 269 of the 270 that were over 3%. HSE06 was about 2% off, and PBEsol and RPBE 3 to 4% too low. Over both H and heavier atoms, 45 isotope shifts were 4.6% off. Most of the measured lines were read in abstracts, reviews and tables, and no mode in a gap of the host's bands was among them.", "known_error": "In 95 defects in oxides, nitrides and other crystals with wide gaps, a cell of about twice this size changed local modes by 0.5% on average and 2.6% at most, but for one that relaxed otherwise. A 2×2×2 k-mesh changed those of about 120 defects by 0.2% on average and 3% at most. Harder PAW files at 950 eV changed 115 defects' modes by 0.5% on average and 7% at most. Moving every atom changed three defects' by at most 0.2%. A mode near a band's edge can count as local in one cell and not in another, and one can be missed if it's weakly localised, above all in a gap, or if it lies mostly on a displaced neighbour. Under 1,000 cm⁻¹ HSE06's values, which come from its forces, are now and then rough. ", "definitions": "A local mode here lies outside the perfect crystal's phonon bands (over 1% above their top, or in a gap and 2.5% clear of them), and has at least 30% of its kinetic energy on the light atoms and their neighbours. The defect's other atoms may have modes of their own, which are given apart, and only where they were calculated and lie over 2% above the bands. The point group is that of the atoms within about 3 Å of the defect, to 0.05 Å. Modes that it makes degenerate are given as one, at their mean, since the cell's shape and its k-points can split them, and can lower the point group too. Wavenumbers are harmonic unless they're called anharmonic, and are for each element's commonest isotope. Whether a mode shows in infrared absorption or Raman scattering isn't calculated. A light atom's force constants and own wavenumbers are with every other atom held, along its three principal axes, and aren't lines of a spectrum. Its quartiles are those of the wavenumbers among which its kinetic energy along that axis is shared once all atoms move. Inside the host's bands these are rough, since they rest mostly on the perfect crystal's force constants, and are no sharp lines. A small v is a vacancy.", "notes": ["The partly guessed force constants suggest a further mode above the host's bands, on the defect's other atoms, and higher than the local modes. It wasn't calculated, and may be false."], "structure_in_r²SCAN": {"shape": "One C lies 0.94 Å from a 4-fold site of Si, with 3 N at 1.47 to 1.51 Å and 1 Si at 1.94 Å. One Ge lies on a 4-fold site of Si, with 4 N at 1.82 to 1.88 Å. Those two atoms are 3.15 Å apart.", "point_group": "C1", "atoms_Å": {"C#1": "0.000 0.000 0.000", "N#2": "-1.255 -0.524 -0.568", "N#3": "1.229 -0.553 -0.668", "N#4": "0.036 1.395 0.576", "Si#5": "-0.027 0.320 1.916", "Ge#6": "-2.071 -0.928 -2.191", "Si#7": "1.118 -2.279 -0.793", "Si#8": "2.824 0.115 -0.772", "N#9": "-0.062 1.359 3.490", "Si#10": "-0.248 3.076 0.549", "Si#11": "-2.246 -1.068 0.727"}, "largest_force_left_eV/Å": 0.008}, "electrons_in_r²SCAN": {"net_spin_μB": 0, "least_gap_within_one_spin_at_the_k_point_eV": 3.2, "energies_of_other_net_spins_above_it_unrelaxed_eV": {"2 μB": 3.29}}, "top_of_the_host's_phonon_bands_in_r²SCAN": "1121 cm⁻¹, from the force constants of a perfect cell of 168 sites. Those lack the long-range field of the longest longitudinal optical waves, which may lie higher, or in a gap. Without that field a gap among the optical bands can also close, and a mode in it then isn't listed.", "local_modes": [{"r²SCAN_wavenumber_cm⁻¹": 775, "degeneracy": 1, "lies": "in the gap between the host's phonon bands, from 735 to 854 cm⁻¹, but so near them that the longest longitudinal optical waves, which the cell lacks, may reach it", "shares_of_its_kinetic_energy": {"C#1": 0.32, "N#3": 0.17, "N#4": 0.09, "Si#8": 0.08, "Si#7": 0.07, "Si#11": 0.06, "N#2": 0.06}, "moves_for_a_longest_of_1": {"C#1": "0.34 -0.25 -0.91", "N#2": "0.09 0.20 -0.31", "N#3": "0.57 -0.34 0.03", "N#4": "-0.05 -0.25 0.43", "Si#5": "0.03 0.10 0.03", "Si#7": "-0.07 0.29 0.01", "Si#8": "-0.32 -0.05 0.06", "Si#10": "-0.03 0.12 0.02", "Si#11": "-0.19 -0.12 0.18"}, "changes_of_bonds_with_those_moves": {"C#1–N#2": -0.17, "C#1–N#3": -0.2, "C#1–N#4": 0.5, "C#1–Si#5": 0.98}, "direction_of_C#1's_move": "25° from the c axis", "isotopes_in_r²SCAN": [{"change": "¹³C in place of ¹²C at C#1", "wavenumber_cm⁻¹": 765, "shift_cm⁻¹": -10.6}], "by_method_cm⁻¹": {"r²SCAN": 775, "HSE06": 784, "PBEsol": 770, "RPBE": 766}, "methods'_range_as_%_of_their_mean": 2.3}, {"r²SCAN_wavenumber_cm⁻¹": 754, "degeneracy": 1, "lies": "in the gap between the host's phonon bands, from 735 to 854 cm⁻¹, but so near them that the longest longitudinal optical waves, which the cell lacks, may reach it", "motion": "It's mostly a motion of other atoms, with under a tenth of its kinetic energy on C#1.", "shares_of_its_kinetic_energy": {"N#4": 0.28, "Si#5": 0.17, "N#9": 0.12, "Si#10": 0.11, "N#3": 0.04}, "moves_for_a_longest_of_1": {"C#1": "-0.17 -0.10 -0.09", "N#2": "0.08 -0.08 -0.11", "N#3": "-0.24 0.27 0.09", "N#4": "-0.02 0.29 0.96", "Si#5": "0.07 0.35 -0.43", "Si#7": "0.03 -0.16 -0.04", "Si#8": "0.13 0.02 0.00", "N#9": "-0.04 0.33 0.55", "Si#10": "0.04 -0.40 -0.17", "Si#11": "-0.09 -0.01 -0.13"}, "changes_of_bonds_with_those_moves": {"C#1–N#2": -0.21, "C#1–N#3": -0.27, "C#1–N#4": 0.76, "C#1–Si#5": -0.27}, "by_method_cm⁻¹": {"r²SCAN": 754, "HSE06": 766, "PBEsol": 750, "RPBE": 756}, "methods'_range_as_%_of_their_mean": 2.2}], "light_atoms_in_r²SCAN": [{"atom": "C#1", "neighbours_Å": {"N#2": 1.474, "N#3": 1.504, "N#4": 1.51, "Si#5": 1.943}, "principal_axes": [{"axis": "0.77 -0.21 -0.60", "force_constant_eV/Å²": 31.4, "own_wavenumber_cm⁻¹": 844, "quartiles_cm⁻¹": [780, 870, 980]}, {"axis": "0.60 0.53 0.60", "force_constant_eV/Å²": 29.1, "own_wavenumber_cm⁻¹": 812, "quartiles_cm⁻¹": [680, 860, 940]}, {"axis": "0.20 -0.82 0.54", "force_constant_eV/Å²": 19.9, "own_wavenumber_cm⁻¹": 671, "quartiles_cm⁻¹": [650, 680, 710]}]}], "bonds_by_method_Å": {"mean from C#1 to N#2, N#3 and N#4": {"r²SCAN": 1.496, "HSE06": 1.492, "PBEsol": 1.477, "RPBE": 1.488}}, "host_crystal": {"primitive_cell_Å": ["0.0000 0.0000 -2.9061", "3.8027 -6.5865 0.0000", "-7.6055 0.0000 0.0000"], "supercell_matrices": {"84 sites": [[2, 1, 0], [2, -1, -1], [-2, 0, -1]]}}, "run_times": ["r²SCAN relaxation, force constants and local modes, in VASP, in the small cell (84 atoms): 1,905 s on 16 vCPUs (AMD EPYC).", "HSE06 relaxation and displacements, in VASP, in the small cell (84 atoms): 1,226 s on 16 vCPUs (AMD EPYC).", "PBEsol relaxation and displacements, in VASP, in the small cell (84 atoms): 312 s on 16 vCPUs (AMD EPYC).", "RPBE relaxation and displacements, in VASP, in the small cell (84 atoms): 578 s on 16 vCPUs (AMD EPYC).", "r²SCAN single point at another spin, in VASP, in the small cell (84 atoms): 79 s on 16 vCPUs (AMD EPYC)."]}